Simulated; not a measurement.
{"reaction": "SiH2Cl2 + SiH2Cl2 → SiH2ClSiHCl2 + HCl", "what": "Silylation in the gas: the SiHCl2 of SiH2Cl2 takes the place of Cl on Si, and that leaves with its H.", "about": "One reaction of two uncharged molecules in the gas. The first is a precursor for atomic layer or chemical vapour deposition, a fragment of one or the product of its earlier exchanges, and the other a co-reactant, etchant, by-product or radical that it may meet. Such reactions run where doses overlap, and are only analogues of those on a surface. The reaction was listed by rule, so the same pair may react faster in another way, and its molecules may never have been made. Each is taken as a monomer, though some, such as BH3 and many of Al's, dimerise. Formulas show which atoms are joined, and no multiple bonds.", "method": {"program": "PySCF 2.15.1, in Gaussian basis sets with density fitting. Elements beyond Kr have scalar-relativistic core potentials, and lighter ones no relativity.", "search": "The learned potential OrbMol-v2 searched each molecule's shapes, conformers and spins. It sought the path from random guesses with the bonds half made, and by drawing the free molecules together, and followed each saddle down on both sides. Isomers of one complex are taken to interconvert freely.", "structures": "The lowest few forms of each molecule and the lowest path's saddles were relaxed in ωB97X-D3(BJ), in def2-TZVP with def2-SVP on C and H. So were that path's intermediates, and the reactants' complex and the deepest one where the potential binds them by over 34 kJ/mol, in one whole spin. That functional also gave the harmonic vibrations (by finite differences), the dipoles, the Mayer bond orders and the Hirshfeld charges, whose free atoms are spherical, spin-restricted Hartree–Fock ones.", "energies": "Single points on those structures in def2-TZVPD, with no counterpoise correction. ωB97M-V is the main method, and each molecule has the spin that is lowest in it. Open shells are unrestricted, and so is a singlet saddle, pair's complex or molecule with a partly filled d shell, where ωB97X-D3(BJ) finds that lower. Those states were tested for stability only in that functional, from which the others start. The d⁰ molecules of Cr, Ru and Os were tested too, unless a doubt says otherwise, but are taken as open shells only where all four functionals prefer that by 8 kJ/mol or more, since exact exchange favours it. Other singlet molecules are restricted and untested. r²SCAN has no exact exchange, and usually puts barriers too low. Spin–orbit coupling is left out, but for the levels of free O, OH and halogen atoms, which are from separate first-order PBE0 runs in our DFT code.", "CCSD(T)": "On restricted Hartree–Fock orbitals with a frozen core, in def2-TZVPP, plus MP2's change on going to def2-QZVPP. It isn't extrapolated to a complete basis. Transition metals' outer s and p shells, and the d shells of Ga to Br and In to I, are correlated in these valence bases with no counterpoise correction, which overbinds their saddles and complexes (by up to 26 kJ/mol, or 39%, in a few tests in MP2).", "thermal_terms": "Ideal gases at 1 bar, of rigid rotors with unscaled harmonic vibrations, each in one conformer. The entropy of modes under about 100 cm⁻¹ is damped by Grimme's formula. All the methods share these terms.", "rates": "Transition-state theory from the free reactants over each saddle, with Eckart's tunnelling. That is in series with their meeting, as hard spheres 5 Å across, and with the products' parting, by detailed balance with such a meeting (or for a single product, with its falling apart at kT/h). They're forward rates, in the limit of high pressure, with any complex in a steady state. An error of 10 kJ/mol changes one eightfold at 300 °C. The shared entropies' error can be tenfold too, and isn't in the spread."}, "known_errors": ["Against measurements on small molecules, ωB97M-V missed three of our five marks. Its reaction enthalpies are off by 7 kJ/mol on average (8%) in 27 cases with no transition metal, which passed, and by 20 (24%) in 14 with one, which missed. Its 16 rates of abstraction are off threefold on average, which passed. Its 12 other rates are off twentyfold, and their changes between like cases by 106%, which missed. The worst are its only two of transition metals: Ti(NMe2)4 with NH3 is ten million times too slow, for no known reason, and Fe(CO)4 with H2, which changes spin, 20,000 times too fast. Its 20 activation energies are off by 7 kJ/mol (42%), which missed. In that order CCSD(T), which lacks that Ti case, is off by 6%, 16%, elevenfold, eightfold and 21%. Four more cases have no calculated rate. Nearly all the rates are of silanes and germanes, and none is of Mo, W, Ru, Rh or Ir, nor of an exchange between centres, a silylation, an addition to an oxo or a transfer of O.", "In 47 random cases with a rate, most of them small, a separate search from other random starts gave one over ten times higher in 1 (2%), by 300,000 times, and over ten times lower in 2.", "DFT refines only the potential's lowest saddle for a stage, unless that fails. "], "molecules": {"SiH2Cl2": {"spin": "singlet", "reacting_bonds": ["Si–Cl 2.04 Å, order 1.18", "H–Si 1.47 Å, order 0.94"], "charges_e": ["Si +0.35"], "dipole_D": 1.23, "symmetry_number": 2}, "SiH2ClSiHCl2": {"spin": "singlet", "reacting_bonds": ["Si–Si 2.32 Å, order 0.91"], "charges_e": ["Si +0.25"], "dipole_D": 1.1, "symmetry_number": 1}, "HCl": {"spin": "singlet", "reacting_bonds": ["H–Cl 1.28 Å, order 0.99"], "dipole_D": 1.26, "symmetry_number": 1}}, "reaction_enthalpy_at_298_K_kJ_mol": {"ωB97M-V": 103.4, "PW6B95-D3(BJ)": 96.6, "PBE0-D3(BJ)": 88.2, "r²SCAN-D4": 97.9, "CCSD(T)": 99.3, "range": "15.2 kJ/mol, 16% of their mean size", "signs": "agree"}, "of_which_zero_point_kJ_mol": -7.0, "reaction_entropy_at_298_K_J_mol_K": -2.9, "ωB97M-V_reaction_free_energy_at_1_bar_kJ_mol": {"100 °C": 105.0, "200 °C": 106.0, "300 °C": 106.8, "400 °C": 107.7}, "paths": [{"whole_spin": "singlet", "tries": 192, "path": "The lowest found. A lower one may exist.", "stages": [{"saddle_between": "the reactants' complex and the products' complex, by descents in DFT", "imaginary_mode_cm-1": "1016i", "enthalpy_over_the_free_reactants_at_298_K_kJ_mol": {"ωB97M-V": 249.7, "PW6B95-D3(BJ)": 231.5, "PBE0-D3(BJ)": 216.2, "r²SCAN-D4": 219.1, "CCSD(T)": 255.9, "range": "39.7 kJ/mol, 17% of their mean size", "signs": "agree"}, "of_which_zero_point_kJ_mol": -4.5, "entropy_at_298_K_J_mol_K": -154.9, "parting": ["Si–Cl 2.50 Å, order 0.53", "H–Si 1.78 Å, order 0.32"], "forming": ["Si–Si 2.59 Å, order 0.50", "H–Cl 1.68 Å, order 0.31"], "other_bonds_between_the_two": ["Si–H 1.69 Å, order 0.28"], "charge_on_the_first_reactants_atoms_e": -0.14, "structure_Å": "Cl 0.00 0.00 0.00; Si 1.22 0.51 1.63; H 2.44 -0.24 1.32; H 1.08 1.97 1.67; Cl 2.20 0.75 3.92; Cl -2.16 0.64 2.67; Si -0.70 -0.74 2.85; H 0.87 0.03 3.21; H -0.87 -1.91 1.98; Cl -0.61 -1.38 4.78"}]}], "rates": {"°C": [100, 200, 300, 400], "log10_rate_constant_cm3_per_molecule_and_s": {"ωB97M-V": [-49.2, -41.8, -36.9, -33.5], "PW6B95-D3(BJ)": [-46.7, -39.8, -35.3, -32.1], "PBE0-D3(BJ)": [-44.5, -38.1, -33.9, -30.9], "r²SCAN-D4": [-44.9, -38.4, -34.2, -31.1], "CCSD(T)": [-50.1, -42.5, -37.5, -34.0], "range": [5.6, 4.4, 3.6, 3.1]}, "ωB97M-V_log10_chance_per_collision": [-39.4, -32.1, -27.2, -23.8], "ωB97M-V_limited_at_300_°C_by": "a saddle", "ωB97M-V_tunnelling_factor_at_the_highest_saddle": [2.1, 1.5, 1.3, 1.2]}, "run_times": ["search over shapes, conformers and spins, with the learned potential OrbMol-v2, 3 runs (2 to 8 atoms): 10 to 15 s each on 4 vCPUs (AMD EPYC, Intel Xeon).", "ωB97X-D3(BJ) relaxations and vibrations, and single points in four functionals, in PySCF, 2 runs (2 to 5 atoms): 8 to 66 s each on 4 vCPUs (AMD EPYC).", "ωB97X-D3(BJ) relaxations and vibrations, and single points in four functionals, in PySCF (8 atoms): 194 s on 8 vCPUs (AMD EPYC).", "search for a reaction's path, with the learned potential OrbMol-v2, 2 runs (10 atoms): 234 to 269 s each on 16 vCPUs (AMD EPYC, Intel Xeon).", "ωB97X-D3(BJ) saddle search and vibrations, and single points in four functionals, in PySCF (10 atoms): 1,166 s on 8 vCPUs (AMD EPYC).", "CCSD(T) in a triple-zeta basis, and MP2 in that and a quadruple-zeta one, in PySCF (10 atoms): 787 s on 16 vCPUs (AMD EPYC).", "CCSD(T) in a triple-zeta basis, and MP2 in that and a quadruple-zeta one, in PySCF, 2 runs (2 to 5 atoms): 4 to 63 s each on 4 vCPUs (AMD EPYC).", "CCSD(T) in a triple-zeta basis, and MP2 in that and a quadruple-zeta one, in PySCF (8 atoms): 228 s on 8 vCPUs (AMD EPYC)."]}